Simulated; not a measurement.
{"material": "P4₂/mnm TaO₂(100) on Pnnm PtO₂(100)", "family": "metals on semiconductors and insulators", "design": {"substrate": "PtO2", "film": "TaO2", "fit": 1}, "method": "One abrupt interface between two stoichiometric slabs in vacuum, at 0 K, with the film strained to the substrate. Indices are on the axes of each space group's standard setting. Each crystal was relaxed beforehand in r²SCAN+rVV10 in VASP. The learned potential PET-MAD ranked its faces and endings, and with D3 chose the arrangement, and but for magnetic metals and some other magnets set the film's thinning and inner displacements and each slab's far face, which DFT holds as they are. r²SCAN+rVV10 in our DFT code (PAW, 480 eV, dipole correction) relaxed up to 6 Å on each side of the interface, and the same atoms of each slab alone, for up to three pairs of endings. The values are those of the pair with the highest work of separation less the cost of its two cuts, which is the potential's less what the bare slabs gain in DFT. Band edges are those of the unstrained bulk crystals in HSE06, plus any spin–orbit shift from r²SCAN in VASP, lined up by the atoms' potentials in each slab's middle, and followed to the interface along any field there.", "check_against_measurements": {"summary": "The barriers were compared with published measurements on 249 pairs, whatever face was measured and with a pair's two barriers related by its measured gap, and were 0.45 eV off for electrons and 0.53 for holes (root mean square), with the largest misses on wide gaps. Their differences between two substrates under one metal beat predicting none, though for electrons only narrowly without the gaps of over 5 eV, but those between two metals on one substrate didn't: they were 0.44 eV off against 0.38, though 70% of those measured at 0.2 eV or more had the right sign. The works were compared with those of 62 pairs, mostly from liquid drops on ceramics or glass and then raised by 28% (the median by which the solid metals' calculated surface energies exceed their liquids' measured surface tensions), and were 0.76 J/m² too high on average, most of all on nitrides, SiC and diamond, and their differences were worse than predicting none (1.04 against 0.54 J/m²). The dipole is unchecked. Where two metals' barriers were calculated to differ by 0.65 eV or more, the measured difference was typically a third of that, so a ranking of metals is the calculation's, and may not hold in real contacts. The 25 electron barriers that were calculated at 0.6 eV or less, with 1.5 eV or more for holes, were 0.5 eV too low on average. About a fifth of the library was added after this comparison: most of its magnets, ordered alloys and semimetals, every crystal of over 24 atoms, and those with Pr, Nd or a noble gas. Eleven electron barriers with those metals, seven of them Cr's, were then 0.77 eV off, or 0.43 without Cr on BN, which was 2.2 eV too low. Three more were stopped unfinished.", "properties": {"electron barrier": {"bar": "missed, with an error in a change of substrate of 0.63 eV, against a bar of 0.40 and 1.31 for predicting no change", "least_change_taken_as_resolved": "0.65 eV"}, "hole barrier": {"bar": "missed, with an error in a change of substrate of 0.80 eV, against a bar of 0.40 and 1.71 for predicting no change", "least_change_taken_as_resolved": "0.8 eV"}}, "failed": {"a barrier's change between two metals on one substrate": "an error of 0.44 eV, against a bar of 0.40 and 0.38 for predicting no change", "work of separation": "an error in a change of 1.04 J/m², against a bar of 0.45 and 0.54 for predicting no change"}}, "known_limit": "Against measurements of liquid metals on crystals with a gap, this method's works of separation did worse than predicting no change. They are those of ideal, clean faces, and can be many times the measured ones, above all on diamond, SiC and nitrides.", "warnings": ["Nothing tests how far the two crystals would react in time, or whether this interface could be grown. Other faces, endings or oxygen contents can give very different values."], "caution": "Some of these results are doubtful; see the notes after them.", "substrate": {"formula": "PtO2", "space_group": "Pnnm", "lattice_lengths_A": [4.501, 4.525, 3.154], "face": "(100)", "cells_in_the_ending": 1, "outer_planes_before_relaxing": "O, Pt at 0.6 Å, O at 1.3 Å, O at 2.3 Å", "on_the_relaxed_bare_face": "each element's outermost atom lies at a depth of 0.0 Å for O and 0.9 Å for Pt", "hse06_gap_eV": 2.11, "r2scan_rvv10_gap_without_spin_orbit_coupling_eV": 0.87, "spin_orbit_coupling_included": true, "bare_ionisation_energy_eV": 8.12, "bare_electron_affinity_eV": 6.0}, "film": {"formula": "TaO2", "space_group": "P4_2/mnm", "lattice_lengths_A": [4.948, 4.948, 2.853], "face": "(100)", "cells_in_the_ending": 1, "outer_planes_before_relaxing": "O, Ta at 1.1 Å, O at 2.1 Å, O at 2.5 Å", "on_the_relaxed_bare_face": "each element's outermost atom lies at a depth of 0.0 Å for O and 1.4 Å for Ta", "note": "The lattice lengths are the unstrained crystal's, and the bare levels the strained film's.", "bare_work_function_eV": 4.9}, "fit": "5 cells of TaO₂(100) on 5 of PtO₂(100), with [012] along [012], in 71.4 Å² and 225 atoms; the film is strained by +4.5% and −3.3% in the plane and −1.4% along its normal", "values": {"electron_barrier_eV": 0.92, "hole_barrier_eV": 1.19, "work_of_separation_J_per_m2": 3.31, "shortest_distance_across_A": 1.79, "interface_dipole_eV": -2.03}, "standard_errors": {}, "definitions": {"electron_barrier_eV": "The substrate's conduction edge less the Fermi level.", "hole_barrier_eV": "The Fermi level less the substrate's valence edge.", "work_of_separation_J_per_m2": "The energy to part the interface into two relaxed slabs, with the film still strained.", "shortest_distance_across_A": "The shortest distance between an atom of the substrate and one of the film.", "interface_dipole_eV": "How far joining raises the film's levels against the substrate's, from where a common vacuum level puts them."}, "search": ["the learned potential PET-MAD, with D3's dispersion, relaxed 32 placings, and has a work of separation of 3.18 J/m² for this one", "PtO₂ ends, before relaxing and in one cell of its face, in O, Pt at 0.6 Å, O at 1.3 Å, O at 2.3 Å", "TaO₂ ends, before relaxing and in one cell of its face, in O, Ta at 1.1 Å, O at 2.1 Å, O at 2.5 Å"], "other_endings": [], "bonding": "shortest distance across 1.79 Å (Ta–O, the film's atom first); contacts within 1.17 times their covalent radii and 0.7 Å of both atoms' shortest: Ta–O 8.4 per nm² at 1.79–1.96 Å, O–Pt 4.2 per nm² at 2.06–2.08 Å", "structure": {"cell_A": [[-6.309, 4.525, 0.0], [-3.154, -9.05, 0.0], [0.0, 0.0, 48.0]], "symbols": "O Pt O O Pt O O Pt O O Pt O O Pt O O Pt O O Pt O O Pt O O Pt O O Pt O O Pt O O Pt O O Pt O O Pt O O Pt O O Pt O O Pt O O Pt O O Pt O O Pt O O Pt O O Pt O O Pt O O Pt O O Pt O O Pt O O Pt O O Pt O O Pt O O Pt O O Pt O O Pt O O Pt O O Pt O O Pt O O Pt O O Pt O O Pt O O Pt O O Pt O O Pt O O Pt O O Pt O O Pt O O Pt O O Pt O O Pt O O Pt O O Pt O O Pt O O Ta O O Ta O O Ta O O Ta O O Ta O O Ta O O Ta O O Ta O O Ta O O Ta O O Ta O O Ta O O Ta O O Ta O O Ta O O Ta O O Ta O O Ta O O Ta O O Ta O O Ta O O Ta O O Ta O O Ta O O Ta O", "substrate_atoms": 150, "positions_from_the_learned_potential_A": [[-6.31, -3.08, 6.53], [-4.73, -2.25, 7.37], [-6.31, -1.15, 7.99], [-4.73, -3.43, 8.97], [-6.31, -4.53, 9.61], [-4.73, -1.08, 10.26], [-6.31, -3.34, 11.22], [-4.73, -2.26, 11.87], [-6.31, -1.18, 12.49], [-4.73, -3.44, 13.49], [-6.31, -4.52, 14.12], [-4.73, -1.08, 14.75], [-6.31, -3.35, 15.74], [-4.73, -2.26, 16.37], [-6.31, -1.18, 17.0], [-4.73, -3.44, 17.99], [-6.31, -4.52, 18.62], [-4.73, -1.08, 19.25], [-6.31, -3.35, 20.24], [-4.73, -2.26, 20.87], [-6.31, -1.18, 21.5], [-4.73, -3.44, 22.49], [-6.31, -4.53, 23.12], [-4.73, -1.07, 23.75], [-6.32, -3.31, 24.67], [-4.76, -2.24, 25.34], [-6.32, -1.2, 26.16], [-4.81, -3.52, 26.89], [-6.32, -4.58, 27.61], [-3.9, -1.15, 29.04], [-6.31, 1.44, 6.53], [-4.73, 2.27, 7.37], [-6.31, 3.37, 7.99], [-4.73, 1.1, 8.97], [-6.31, -0.0, 9.61], [-7.88, -5.61, 10.26], [-6.31, 1.19, 11.22], [-4.73, 2.26, 11.87], [-6.31, 3.35, 12.49], [-4.73, 1.08, 13.49], [-6.31, 0.0, 14.12], [-7.89, -5.61, 14.75], [-6.31, 1.18, 15.74], [-4.73, 2.26, 16.37], [-6.31, 3.35, 17.0], [-4.73, 1.08, 17.99], [-6.31, 0.0, 18.62], [-7.89, -5.61, 19.25], [-6.31, 1.18, 20.24], [-4.73, 2.26, 20.87], [-6.31, 3.35, 21.5], [-4.73, 1.08, 22.49], [-6.31, 0.0, 23.12], [-7.89, -5.62, 23.77], [-6.3, 1.18, 24.73], [-4.68, 2.24, 25.39], [-6.34, 3.33, 26.02], [-4.45, 0.94, 27.05], [-6.29, 0.45, 27.32], [-7.94, -5.57, 28.44], [-3.15, -3.08, 6.53], [-1.58, -2.25, 7.37], [-3.16, -1.15, 7.99], [-1.58, -3.43, 8.97], [-3.15, -4.53, 9.61], [-1.58, -1.08, 10.26], [-3.15, -3.34, 11.22], [-1.58, -2.26, 11.87], [-3.15, -1.18, 12.49], [-1.58, -3.44, 13.49], [-3.15, -4.52, 14.12], [-1.58, -1.08, 14.75], [-3.15, -3.35, 15.74], [-1.58, -2.26, 16.37], [-3.15, -1.18, 17.0], [-1.58, -3.44, 17.99], [-3.15, -4.52, 18.62], [-1.58, -1.08, 19.25], [-3.15, -3.35, 20.24], [-1.58, -2.26, 20.87], [-3.15, -1.18, 21.5], [-1.58, -3.44, 22.49], [-3.15, -4.52, 23.11], [-1.58, -1.1, 23.73], [-3.2, -3.35, 24.72], [-1.65, -2.25, 25.36], [-3.2, -1.21, 25.99], [-1.79, -3.19, 27.17], [-3.33, -4.03, 28.09], [-1.48, -1.39, 29.95], [-3.15, 1.44, 6.53], [-4.73, -6.78, 7.37], [-6.31, -5.68, 7.99], [-1.58, 1.1, 8.97], [-3.15, -0.0, 9.61], [-4.73, -5.61, 10.26], [-3.15, 1.19, 11.22], [-4.73, -6.79, 11.87], [-6.31, -5.7, 12.49], [-1.58, 1.08, 13.49], [-3.15, 0.0, 14.12], [-4.73, -5.61, 14.75], [-3.15, 1.18, 15.74], [-4.73, -6.79, 16.37], [-6.31, -5.7, 17.0], [-1.58, 1.08, 17.99], [-3.15, 0.0, 18.62], [-4.73, -5.61, 19.25], [-3.15, 1.18, 20.24], [-4.73, -6.79, 20.87], [-6.31, -5.7, 21.5], [-1.58, 1.08, 22.49], [-3.15, 0.0, 23.11], [-4.71, -5.6, 23.74], [-3.12, 1.2, 24.7], [-4.67, -6.76, 25.35], [-6.29, -5.67, 25.96], [-4.65, -7.84, 27.03], [-2.75, -0.02, 27.82], [-4.63, -5.48, 28.63], [-3.15, -7.61, 6.53], [-7.89, -2.25, 7.37], [-3.16, -5.68, 7.99], [-7.88, -3.43, 8.97], [-6.31, 4.52, 9.61], [-7.88, -1.08, 10.26], [-3.15, -7.86, 11.22], [-7.89, -2.26, 11.87], [-3.15, -5.7, 12.49], [-7.89, -3.44, 13.49], [0.0, 0.0, 14.12], [-7.89, -1.08, 14.75], [-3.15, -7.87, 15.74], [-7.89, -2.26, 16.37], [-3.15, -5.7, 17.0], [-7.89, -3.44, 17.99], [0.0, 0.0, 18.62], [-7.89, -1.08, 19.25], [-3.15, -7.87, 20.24], [-7.89, -2.26, 20.87], [-3.15, -5.7, 21.5], [-7.89, -3.44, 22.49], [-6.31, 4.52, 23.12], [-7.9, -1.05, 23.78], [-3.12, -7.88, 24.74], [-7.87, -2.24, 25.38], [-3.11, -5.8, 26.13], [-7.8, -3.39, 27.02], [-0.09, -0.03, 27.6], [-2.17, -4.28, 29.63], [-1.12, -0.3, 41.47], [-1.1, -1.73, 40.16], [-7.05, -4.26, 39.35], [-5.95, 2.99, 38.94], [-8.37, -4.47, 37.79], [-6.93, -5.58, 36.78], [-0.35, -0.16, 36.48], [-1.09, -1.75, 35.36], [-6.82, -4.25, 34.26], [-5.88, 2.98, 34.09], [-8.32, -4.59, 32.92], [-7.26, -5.55, 31.43], [-0.32, -0.27, 31.71], [-5.88, 3.12, 30.0], [-6.15, -3.77, 29.51], [-6.8, 1.51, 41.47], [-6.77, 0.08, 40.16], [-3.26, 2.08, 39.35], [-5.32, 0.28, 38.94], [-4.58, 1.87, 37.79], [-3.14, 0.75, 36.78], [-6.03, 1.65, 36.48], [-6.77, 0.06, 35.36], [-3.06, 2.12, 34.24], [-5.32, 0.37, 34.06], [-4.53, 1.88, 32.88], [-3.04, 0.67, 31.95], [-5.95, 1.62, 31.54], [-6.92, 0.09, 30.47], [-2.97, 1.93, 29.85], [-4.91, -6.64, 41.47], [-1.73, 0.98, 40.16], [-7.68, -1.54, 39.35], [-3.43, -7.87, 38.94], [-2.69, -6.28, 37.79], [-7.56, -2.87, 36.78], [-4.14, -6.5, 36.48], [-1.72, 0.96, 35.36], [-7.55, -1.53, 34.36], [-3.34, -7.86, 33.99], [-2.74, -6.35, 32.84], [-7.76, -2.91, 32.06], [-4.12, -6.53, 31.45], [-1.77, 0.49, 30.34], [-6.51, -1.43, 29.47], [-5.54, -3.92, 41.47], [-5.51, -5.35, 40.16], [-2.0, -3.35, 39.35], [-4.06, -5.15, 38.94], [-3.32, -3.56, 37.79], [-1.88, -4.68, 36.78], [-4.77, -3.78, 36.48], [-5.51, -5.37, 35.36], [-1.88, -3.32, 34.33], [-4.03, -5.14, 33.95], [-3.31, -3.52, 32.97], [-1.91, -4.69, 32.12], [-4.62, -3.92, 31.46], [-5.41, -5.43, 30.35], [-6.07, 1.34, 29.17], [-6.17, -1.21, 41.47], [-6.14, -2.64, 40.16], [-2.63, -0.64, 39.35], [-4.69, -2.44, 38.94], [-3.95, -0.85, 37.79], [-2.51, -1.96, 36.78], [-5.4, -1.07, 36.48], [-6.14, -2.66, 35.36], [-2.5, -0.64, 34.34], [-4.64, -2.41, 34.0], [-4.0, -0.69, 32.98], [-2.99, -2.01, 31.9], [-5.35, -1.06, 31.57], [-4.9, -2.29, 30.03], [-3.19, -8.31, 29.51]], "relaxed_positions_A": [[-6.31, -3.08, 6.53], [-4.73, -2.25, 7.37], [-6.31, -1.15, 7.99], [-4.73, -3.43, 8.97], [-6.31, -4.53, 9.61], [-4.73, -1.08, 10.26], [-6.31, -3.34, 11.22], [-4.73, -2.26, 11.87], [-6.31, -1.18, 12.49], [-4.73, -3.44, 13.49], [-6.31, -4.52, 14.12], [-4.73, -1.08, 14.75], [-6.31, -3.35, 15.74], [-4.73, -2.26, 16.37], [-6.31, -1.18, 17.0], [-4.73, -3.44, 17.99], [-6.31, -4.52, 18.62], [-4.73, -1.08, 19.25], [-6.31, -3.35, 20.24], [-4.73, -2.26, 20.87], [-6.31, -1.18, 21.5], [-4.73, -3.44, 22.49], [-6.31, -4.52, 23.11], [-4.72, -1.08, 23.72], [-6.31, -3.3, 24.68], [-4.75, -2.23, 25.33], [-6.33, -1.1, 25.92], [-4.87, -3.37, 26.99], [-6.34, -4.58, 27.58], [-3.91, -1.16, 28.97], [-6.31, 1.44, 6.53], [-4.73, 2.27, 7.37], [-6.31, 3.37, 7.99], [-4.73, 1.1, 8.97], [-6.31, -0.0, 9.61], [-7.88, -5.61, 10.26], [-6.31, 1.19, 11.22], [-4.73, 2.26, 11.87], [-6.31, 3.35, 12.49], [-4.73, 1.08, 13.49], [-6.31, 0.0, 14.12], [-7.89, -5.61, 14.75], [-6.31, 1.18, 15.74], [-4.73, 2.26, 16.37], [-6.31, 3.35, 17.0], [-4.73, 1.08, 17.99], [-6.31, 0.0, 18.62], [-7.89, -5.61, 19.25], [-6.31, 1.18, 20.24], [-4.73, 2.26, 20.87], [-6.31, 3.35, 21.5], [-4.73, 1.08, 22.49], [-6.31, 0.01, 23.11], [-7.89, -5.61, 23.75], [-6.3, 1.22, 24.69], [-4.69, 2.25, 25.36], [-6.34, 3.36, 25.93], [-4.5, 0.94, 27.02], [-6.3, 0.33, 27.29], [-7.97, -5.59, 28.4], [-3.15, -3.08, 6.53], [-1.58, -2.25, 7.37], [-3.16, -1.15, 7.99], [-1.58, -3.43, 8.97], [-3.15, -4.53, 9.61], [-1.58, -1.08, 10.26], [-3.15, -3.34, 11.22], [-1.58, -2.26, 11.87], [-3.15, -1.18, 12.49], [-1.58, -3.44, 13.49], [-3.15, -4.52, 14.12], [-1.58, -1.08, 14.75], [-3.15, -3.35, 15.74], [-1.58, -2.26, 16.37], [-3.15, -1.18, 17.0], [-1.58, -3.44, 17.99], [-3.15, -4.52, 18.62], [-1.58, -1.08, 19.25], [-3.15, -3.35, 20.24], [-1.58, -2.26, 20.87], [-3.15, -1.18, 21.5], [-1.58, -3.44, 22.49], [-3.16, -4.51, 23.11], [-1.58, -1.1, 23.72], [-3.19, -3.37, 24.75], [-1.64, -2.25, 25.36], [-3.17, -1.22, 26.01], [-1.77, -3.27, 27.13], [-3.35, -4.08, 28.05], [-1.49, -1.43, 29.88], [-3.15, 1.44, 6.53], [-4.73, -6.78, 7.37], [-6.31, -5.68, 7.99], [-1.58, 1.1, 8.97], [-3.15, -0.0, 9.61], [-4.73, -5.61, 10.26], [-3.15, 1.19, 11.22], [-4.73, -6.79, 11.87], [-6.31, -5.7, 12.49], [-1.58, 1.08, 13.49], [-3.15, 0.0, 14.12], [-4.73, -5.61, 14.75], [-3.15, 1.18, 15.74], [-4.73, -6.79, 16.37], [-6.31, -5.7, 17.0], [-1.58, 1.08, 17.99], [-3.15, 0.0, 18.62], [-4.73, -5.61, 19.25], [-3.15, 1.18, 20.24], [-4.73, -6.79, 20.87], [-6.31, -5.7, 21.5], [-1.58, 1.08, 22.49], [-3.15, 0.01, 23.11], [-4.72, -5.6, 23.72], [-3.12, 1.2, 24.71], [-4.67, -6.74, 25.33], [-6.29, -5.66, 25.93], [-4.64, -7.84, 26.97], [-2.76, 0.0, 27.77], [-4.69, -5.5, 28.57], [-3.15, -7.61, 6.53], [-7.89, -2.25, 7.37], [-3.16, -5.68, 7.99], [-7.88, -3.43, 8.97], [-6.31, 4.52, 9.61], [-7.88, -1.08, 10.26], [-3.15, -7.86, 11.22], [-7.89, -2.26, 11.87], [-3.15, -5.7, 12.49], [-7.89, -3.44, 13.49], [0.0, 0.0, 14.12], [-7.89, -1.08, 14.75], [-3.15, -7.87, 15.74], [-7.89, -2.26, 16.37], [-3.15, -5.7, 17.0], [-7.89, -3.44, 17.99], [0.0, 0.0, 18.62], [-7.89, -1.08, 19.25], [-3.15, -7.87, 20.24], [-7.89, -2.26, 20.87], [-3.15, -5.7, 21.5], [-7.89, -3.44, 22.49], [-6.31, 4.52, 23.12], [-7.91, -1.07, 23.74], [-3.14, -7.87, 24.74], [-7.88, -2.24, 25.35], [-3.12, -5.79, 26.12], [-7.79, -3.37, 27.02], [-0.09, -0.02, 27.55], [-2.18, -4.48, 29.56], [-1.13, -0.36, 41.4], [-1.1, -1.79, 40.09], [-7.05, -4.32, 39.28], [-5.96, 2.93, 38.87], [-8.37, -4.53, 37.72], [-6.93, -5.64, 36.71], [-0.36, -0.22, 36.41], [-1.1, -1.81, 35.29], [-6.86, -4.35, 34.21], [-5.88, 2.86, 34.05], [-8.38, -4.6, 32.89], [-7.3, -5.6, 31.39], [-0.37, -0.36, 31.69], [-5.91, 3.05, 29.96], [-6.17, -3.8, 29.49], [-6.8, 1.45, 41.4], [-6.78, 0.02, 40.09], [-3.27, 2.02, 39.28], [-5.33, 0.22, 38.87], [-4.59, 1.81, 37.72], [-3.15, 0.69, 36.71], [-6.04, 1.59, 36.41], [-6.78, 0.0, 35.29], [-3.04, 2.08, 34.14], [-5.31, 0.25, 33.95], [-4.56, 1.81, 32.84], [-3.1, 0.55, 31.93], [-5.94, 1.58, 31.48], [-6.91, -0.0, 30.4], [-2.99, 1.85, 29.77], [-4.91, -6.69, 41.4], [-1.73, 0.92, 40.09], [-7.69, -1.6, 39.28], [-3.43, -7.93, 38.87], [-2.7, -6.34, 37.72], [-7.56, -2.93, 36.71], [-4.15, -6.56, 36.41], [-1.73, 0.91, 35.29], [-7.58, -1.59, 34.33], [-3.39, -7.88, 33.95], [-2.8, -6.3, 32.75], [-7.82, -2.94, 32.01], [-4.19, -6.63, 31.4], [-1.78, 0.45, 30.31], [-6.43, -1.48, 29.38], [-5.54, -3.98, 41.4], [-5.52, -5.41, 40.09], [-2.01, -3.41, 39.28], [-4.06, -5.21, 38.87], [-3.33, -3.62, 37.72], [-1.89, -4.74, 36.71], [-4.78, -3.84, 36.41], [-5.52, -5.43, 35.29], [-1.84, -3.37, 34.24], [-4.01, -5.17, 34.01], [-3.31, -3.59, 32.88], [-1.82, -4.73, 32.05], [-4.71, -4.05, 31.47], [-5.49, -5.47, 30.32], [-6.09, 1.29, 29.13], [-6.17, -1.26, 41.4], [-6.15, -2.7, 40.09], [-2.64, -0.7, 39.28], [-4.69, -2.5, 38.87], [-3.96, -0.91, 37.72], [-2.52, -2.02, 36.71], [-5.41, -1.13, 36.41], [-6.15, -2.71, 35.29], [-2.5, -0.71, 34.27], [-4.74, -2.53, 33.94], [-3.98, -0.95, 32.86], [-3.24, -2.16, 31.48], [-5.47, -1.12, 31.55], [-4.82, -2.34, 29.98], [-3.22, -8.35, 29.48]], "largest_force_eV_per_A": 0.073}, "notes_on_the_results": {"warnings": ["Alone, the slab of PtO₂ has states deep in its gap, as a face that isn't fully reconstructed does. Its bare levels, the dipole and the work may therefore be far from a real surface's, and so may the line-up where the crystals hardly bond.", "The joined cell has rearranged, moving an atom of O in PtO₂ by 1.8 Å and an atom of O in TaO₂ by 2.8 Å, and another search could end elsewhere.", "The crystals have begun to react or mix, and the values include that. These atoms have lost at least half of their shortest bonds to their own crystal, and are bonded to the other: 3 O of PtO₂ (from Pt to Ta).", "Alone, the slab of TaO₂ has rearranged, moving an atom of O by 1.4 Å. Its bare levels are that slab's, and the work is measured against it."]}, "run_times": ["structure search with the learned potential PET-MAD and D3 (225 atoms): 858 s on 16 vCPUs (AMD EPYC).", "r²SCAN+rVV10 potentials and edges of a bulk crystal in our DFT code (6 atoms): 5 s on 16 vCPUs (AMD EPYC).", "HSE06 band edges of a bulk crystal in our DFT code (6 atoms): 6 s on 16 vCPUs (AMD EPYC).", "r²SCAN+rVV10 relaxation of a slab in our DFT code, 3 runs (75 to 225 atoms): 170 to 1,766 s each on 16 vCPUs (Intel Xeon).", "r²SCAN+rVV10 single point of a slab in our DFT code (225 atoms): 372 s on 60 vCPUs (Intel Xeon).", "r²SCAN+rVV10 single point of a slab in our DFT code, 2 runs (75 to 150 atoms): 75 to 379 s each on 16 vCPUs (Intel Xeon)."]}